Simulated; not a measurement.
{"property": "how strain changes a point defect's energies", "host": "α-quartz", "formula": "SiO2", "defect": "C on a site of Si", "symbol": "C_Si", "method": "Plane-wave PAW DFT, in a supercell of 144 sites with one k-point away from Γ, Gaussian smearing of 0.01 eV and no symmetry, at 0 K and without vibrations, dispersion or spin–orbit coupling. Each charge starts from its own lowest site, structure and spin, which a search of many sites, rebonded shapes and random moves had found in r²SCAN and HSE06, without strain and with an older build. HSE06 relaxed the atoms to 0.005 eV/Å without strain, and to 0.01 at each strain of the series. DD-r²SCAN and r²SCAN each moved the atoms again, without strain. Each method has its own lattice and elastic constants, and its cutoff's middle is 510 eV in HSE06, 570 eV in DD-r²SCAN and 570 eV in r²SCAN. DD-r²SCAN is a dielectric-dependent global hybrid on r²SCAN, whose 41.7% of exact exchange is the inverse of r²SCAN's optical permittivity. G₀W₀ gives only the slope of the host's gap, on r²SCAN's orbitals and lattice and among 4×4×2 k-points, and warned that its gap or screening isn't converged. Each relaxed cell was searched for lower electronic states, with an open shell's net spin held. A strained one starts from the unstrained structure and magnetic order, so another form may come lower under strain. Dipoles come from the stress less the perfect supercell's, averaged over the defect's own symmetry. Charged formation energies have Kumagai and Oba's correction, with r²SCAN's static permittivity and its slope in the strain. Their dipoles take the band edge's own slope, in place of the program's estimated offset.", "known_error": "Against measurements, and as a share of their mean size, HSE06 missed the volumes of 12 dopants in Si, Ge, GaAs and diamond by 20% on average, the pressure shifts of 16 levels in Si, Ge, GaAs and InP by 19%, and the traceless dipoles of 6 defects in Si and diamond by 26%, with every clear sign right. Most of those levels' shifts are largely the band's own. No other host was checked, and so no oxide or nitride.", "definitions": "Strain and stress are positive in tension. The conventional cell's a lies along x and its b in the plane of x and y, and tensors are listed as xx, yy, zz, yz, xz and xy. The elastic dipole is minus the formation energy's slope in the strain, with the atoms' chemical potentials fixed. The relaxation volume is that energy's slope in the pressure, where 1 Å³ is 6.24 meV/GPa. It's the crystal's change of volume at a fixed number of sites. An atom's listed neighbours are only its nearest, and may leave out bonds that are over about a tenth longer. A charged defect's values depend on where its electrons go, and have the Fermi level tied to the valence band's top unless they name the conduction band. Where a strain splits either edge, dipoles and slopes take its mean, while the series takes the highest valence state and the lowest conduction one. Under biaxial strain the crystal is a film on the named plane with a free face, and under uniaxial stress a bar along the named direction with free sides, both by linear elasticity. Slopes are for the printed orientation under each equivalent plane or direction. The series takes at each sign the one that lowers the energy most, as if the defect could turn. Each charge is oriented and turned by itself, so the difference of two charges' printed slopes needn't be a level's. The values hold only for the printed form and its copies under the host's symmetry. Any form on an unlike site or along an unlike bond wasn't strained, though it can lie close in energy and have slopes of the other sign.", "notes": ["In this host relaxation volumes, and the slopes that follow from them, can depend on the supercell's size. In r²SCAN a larger supercell changed 5 of 14 tested states' relaxation volumes in this host by 12 to 26%.", "A charged state's volume from the pressure series' energies is rough in this host. A level that involves a strongly relaxed state can depend on the cell. ", "By the search it can also take the charge -2, at which it wasn't strained.", "All the methods share a supercell and k-point that needn't have the host's symmetry. Where an unpaired electron has nearly equal orbitals to choose from, that can pick one or turn the dipole."], "host_crystal": {"space_group": "P3_221", "a_b_c_Å": {"HSE06": [4.982, 4.982, 5.467], "DD-r²SCAN": [4.904, 4.904, 5.392], "r²SCAN": [4.919, 4.919, 5.416]}, "volume_per_atom_Å3": {"HSE06": 13.06, "DD-r²SCAN": 12.48, "r²SCAN": 12.61}, "bulk_modulus_GPa": {"HSE06": 32, "DD-r²SCAN": 36, "r²SCAN": 38}, "elastic_constants_in_HSE06_GPa": {"C11": 87, "C12": -3, "C13": 7, "C14": 20, "C24": -20, "C33": 94, "C44": 55, "C56": 20, "C66": 45}, "band_gap_eV": {"HSE06": 7.7, "DD-r²SCAN": 10.63, "r²SCAN": 6.61}, "gap_under_pressure_meV_per_GPa": {"HSE06": 105.0, "DD-r²SCAN": 129.0, "r²SCAN": 93.1, "G₀W₀": 77.2}, "dipole_to_add_per_unit_charge_for_the_conduction_band_in_HSE06_eV": [3.5, 3.5, 3.0, 0.0, 0.0, 0.0]}, "states": [{"charge": 1, "net_spin_μB": 1, "structure_in_HSE06": {"point_group_within_0.04_Å": "1", "in_words": "One C has 3 O at 1.27 to 1.28 Å, and lies 0.72 Å from a site of Si, which in the perfect crystal has 4 neighbours at a mean 1.61 Å. The host's other largest moves are O by 0.36 Å, O by 0.35 Å and O by 0.32 Å. The largest moments, in μB, are 0.87 on O.", "nearest_atoms_Å": ["C 0.00 0.00 0.00", "O -0.52 0.69 0.93", "O 1.03 0.36 -0.67", "O -0.57 -1.10 -0.28", "O 1.44 -1.03 1.81", "O -1.06 -3.66 -0.45"]}, "Bader_charges_and_volumes_in_HSE06": "C +2.51 e and 2.5 Å³; the perfect host's O -1.68 e and 18.2 Å³; the perfect host's Si +3.35 e and 2.7 Å³", "elastic_dipole_eV": {"HSE06": [-2.7, -4.4, -2.6, -3.3, 2.8, -3.4], "DD-r²SCAN": [-2.9, -4.7, -2.6, -3.2, 2.9, -2.8], "r²SCAN": [-2.4, -4.5, -2.4, -2.9, 2.9, -2.5]}, "relaxation_volume_Å3": {"HSE06": -16.4, "DD-r²SCAN": -15.3, "r²SCAN": -13.3}, "relaxation_volume_with_the_Fermi_level_at_the_conduction_band_Å3": {"HSE06": 0.5, "DD-r²SCAN": 5.3, "r²SCAN": 1.6}, "slopes_of_the_formation_energy": {"meV_per_%_of_biaxial_strain": {"(0 0 1)": {"HSE06": 66, "DD-r²SCAN": 72, "r²SCAN": 64}}, "meV_per_%_of_strain_under_uniaxial_stress": {"[1 0 0]": {"HSE06": 10, "DD-r²SCAN": 7, "r²SCAN": 4}, "[1 1 0]": {"HSE06": 82, "DD-r²SCAN": 81, "r²SCAN": 72}, "[0 1 0]": {"HSE06": 3, "DD-r²SCAN": 4, "r²SCAN": 4}}}}, {"charge": 0, "net_spin_μB": 0, "structure_in_HSE06": {"point_group_within_0.1_Å": "2", "in_words": "One C has 4 O at 1.38 to 1.39 Å, and lies on a site of Si, which in the perfect crystal has 4 neighbours at a mean 1.61 Å. The host's other largest moves are O by 0.30 Å.", "nearest_atoms_Å": ["C 0.00 0.00 0.00", "O -0.82 -0.96 -0.55", "O -0.83 0.96 0.54", "O 0.81 -0.54 1.00", "O 0.82 0.54 -0.98"]}, "Bader_charges_and_volumes_in_HSE06": "C +2.34 e and 2.2 Å³", "elastic_dipole_eV": {"HSE06": [-3.9, -10.0, -8.0, -0.1, 0.0, 0.0], "DD-r²SCAN": [-3.6, -10.0, -7.9, 0.1, 0.0, 0.0], "r²SCAN": [-3.5, -9.3, -7.4, 0.1, 0.0, 0.0]}, "relaxation_volume_Å3": {"HSE06": -36.5, "DD-r²SCAN": -31.6, "r²SCAN": -28.1}, "slopes_of_the_formation_energy": {"meV_per_%_of_biaxial_strain": {"(0 0 1)": {"HSE06": 128, "DD-r²SCAN": 123, "r²SCAN": 111}}, "meV_per_%_of_strain_under_uniaxial_stress": {"[1 0 0]": {"HSE06": 29, "DD-r²SCAN": 17, "r²SCAN": 12}, "[1 1 0], [0 1 0]": {"HSE06": 77, "DD-r²SCAN": 71, "r²SCAN": 63}}}}], "levels": [{"transition": "(+1/0)", "above_the_valence_band_eV": {"HSE06": 0.96, "DD-r²SCAN": 2.63, "r²SCAN": 0.08}, "growth_of_its_distance_from_the_valence_band_meV_per_GPa": {"HSE06": -126, "DD-r²SCAN": -101, "r²SCAN": -92}, "growth_of_its_distance_from_the_conduction_band_meV_per_GPa": {"HSE06": 231, "DD-r²SCAN": 230, "r²SCAN": 185}}], "agreement_of_the_methods": "Each of the defect's volumes and slopes has 3 methods. Of the 11 that aren't close to zero, they agree on every sign, and their range is a median 20% of the largest size. They agree on the order of the charges' volumes.", "series_in_HSE06": {"hydrostatic_pressure": {"volume_change_%": [-1.5, 0.0, 1.5], "pressure_GPa": [0.52, 0.0, -0.45], "band_gap_eV": [7.754, 7.702, 7.649], "charge_+1": {"change_in_formation_energy_meV": [-49, 0, 54], "the_same_at_the_conduction_band_meV": [3, 0, 1], "mean_distance_from_C_to_its_3_nearest_O_Å": [1.275, 1.275, 1.275]}, "charge_0": {"change_in_formation_energy_meV": [-109, 0, 112], "mean_distance_from_C_to_its_4_nearest_O_Å": [1.385, 1.385, 1.386]}, "(+1/0)_above_the_valence_band_eV": [0.903, 0.962, 1.02]}, "biaxial_strain_on_(0 0 1)": {"strain_%": [-2.0, -1.0, 0.0, 1.0, 2.0], "stress_GPa": [-1.82, -0.88, 0.0, 0.78, 1.53], "volume_change_per_unit_strain": 1.85, "band_gap_eV": [7.834, 7.768, 7.702, 7.633, 7.55], "rise_of_the_valence_top_beyond_its_mean_slope_meV": [-1, -1, 0, 4, 21], "charge_+1": {"change_in_formation_energy_meV": [-139, -68, 0, 70, 155], "the_same_at_the_conduction_band_meV": [-7, -2, 0, 1, 3], "mean_distance_from_C_to_its_3_nearest_O_Å": [1.274, 1.275, 1.275, 1.275, 1.276]}, "charge_0": {"change_in_formation_energy_meV": [-251, -127, 0, 132, 268], "mean_distance_from_C_to_its_4_nearest_O_Å": [1.384, 1.385, 1.385, 1.386, 1.386]}, "(+1/0)_above_the_valence_band_eV": [0.85, 0.903, 0.962, 1.024, 1.075]}, "uniaxial_stress_along_[1 0 0]_unless_another_is_named": {"strain_%": [-1.0, 0.0, 1.0], "stress_GPa": [-0.8, 0.0, 0.8], "volume_change_per_unit_strain": 0.89, "band_gap_eV": [7.733, 7.702, 7.657], "rise_of_the_valence_top_beyond_its_mean_slope_meV": [0, 0, 13], "charge_+1": {"direction": ["[1 1 0]", null, "[0 1 0]"], "change_in_formation_energy_meV": [-81, 0, 12], "the_same_at_the_conduction_band_meV": [-50, 0, -33], "mean_distance_from_C_to_its_3_nearest_O_Å": [1.275, 1.275, 1.275]}, "charge_0": {"direction": ["[1 1 0]", null, "[1 0 0]"], "change_in_formation_energy_meV": [-75, 0, 32], "mean_distance_from_C_to_its_4_nearest_O_Å": [1.385, 1.385, 1.386]}, "(+1/0)_above_the_valence_band_eV": [0.968, 0.962, 0.982]}}, "run_times": ["HSE06 relaxation and search for lower states of the perfect supercell, in the DFT code (144 atoms): 24 s on one H200.", "HSE06 relaxation and search for lower states, in the DFT code (144 atoms): 37 s on one H100.", "HSE06 relaxations and searches for lower states under strain of the perfect supercell, in the DFT code, 2 runs (144 atoms): 36 to 37 s each on one H100.", "HSE06 relaxations and searches for lower states under strain of the perfect supercell, in the DFT code, 3 runs (144 atoms): 38 to 68 s each on one H200.", "HSE06 relaxations and searches for lower states under strain, in the DFT code, 2 runs (144 atoms): 170 to 197 s each on one H200.", "HSE06 relaxation and search for lower states, in the DFT code (144 atoms): 30 s on one H200.", "DD-r²SCAN relaxation and search for lower states of the perfect supercell, in the DFT code (144 atoms): 47 s on one H200.", "DD-r²SCAN relaxation and search for lower states, in the DFT code, 2 runs (144 atoms): 45 to 48 s each on one H200.", "r²SCAN relaxation and search for lower states of the perfect supercell, in the DFT code (144 atoms): 97 s on 8 vCPUs (AMD EPYC).", "r²SCAN relaxation and search for lower states, in the DFT code, 2 runs (144 atoms): 87 to 283 s each on 8 vCPUs (AMD EPYC)."]}